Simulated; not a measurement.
{"property": "local vibrational modes of a defect", "host": "4H-SiC", "formula": "SiC", "defect": "B on a site of Si paired with Ga on a site of Si", "symbol": "B_Si–Ga_Si", "charge": "-1", "space_group_of_the_host": "P6_3mc", "series": ["Local modes of B on a site of Si paired with another defect, in 4H-SiC", "Local modes of B_Si–Ga_Si in 4H-SiC, by charge", "Local modes of B_Si–Ga_Si(-1) across hosts"], "method": "Every value is calculated by DFT, and not measured, in the plane-wave PAW program VASP 6.6.1, and is in the meta-GGA r²SCAN unless it's under another method's name. The cell has 160 sites, on the lattice of r²SCAN in our DFT code, with one mean-value k-point, a cutoff of 500 eV and the PAW files B_GW, C_GW_new, Ga_d_GW and Si. Its charge has a uniform background, and its forces no correction for that. Each run began with a rough one in PBEsol, from neutral atoms, whose mismatch in charge can set off a BRMIX warning there. The form and spin that it starts from were the lowest at this charge in HSE06, in a search of many sites, shapes and spins in our DFT code, on an earlier build, in which this charge is stable for some Fermi levels. That leaves out states whose carrier spreads into the host's bands. Such a search misses a lower form in about 4% of cases. r²SCAN relaxed that start, and moved the light atom (B#1) by ±0.02 Å along three axes. The other force constants began as the perfect supercell's in r²SCAN, with guessed springs for new bonds. Those that a local mode needs were then calculated, by further moves along it, until at least 95% of it lay along calculated moves. That analysis is by our own code. To compare methods, r²SCAN, the screened hybrid HSE06 and the GGAs PBEsol and RPBE were each set to relax the defect in a cell of 96 sites with one k-point, and to move it there along the highest of those modes, up to three (only the highest of a degenerate set), allowing for a small change in their shape. All keep that one lattice. Each method's own would change its values. There is no dispersion term, spin–orbit coupling, temperature or zero-point expansion of the lattice.", "lab_check": "For modes of heavier atoms, r²SCAN passed a check against 45 measured lines in semiconductors, with none in an oxide. It found no mode for one. Its harmonic values of the rest were 2.0% off on average and 9% at worst, and its changes between defects in one host were 8% off, with the right sign in 269 of the 270 that were over 3%. HSE06 was about 2% off, and PBEsol and RPBE 3 to 4% too low. Over both H and heavier atoms, 45 isotope shifts were 4.6% off. Most of the measured lines were read in abstracts, reviews and tables, and no mode in a gap of the host's bands was among them.", "known_error": "Most defects' modes in such crystals differ by under 3% between this cell and a smaller one. But among those for which the smaller was given up, as here, they differed by up to 15%, and no cell larger than this one was tried. Harder PAW files at 950 eV changed 115 defects' modes by 0.5% on average and 7% at most. Moving every atom changed three defects' by at most 0.2%. A mode near a band's edge can count as local in one cell and not in another, and one can be missed if it's weakly localised, above all in a gap, or if it lies mostly on a displaced neighbour. Under 1,000 cm⁻¹ HSE06's values, which come from its forces, are now and then rough. ", "definitions": "A local mode here lies outside the perfect crystal's phonon bands (over 1% above their top, or in a gap and 2.5% clear of them), and has at least 30% of its kinetic energy on the light atoms and their neighbours. The defect's other atoms may have modes of their own, which are given apart, and only where they were calculated and lie over 2% above the bands. The point group is that of the atoms within about 3 Å of the defect, to 0.05 Å. Modes that it makes degenerate are given as one, at their mean, since the cell's shape and its k-points can split them, and can lower the point group too. Wavenumbers are harmonic unless they're called anharmonic, and are for each element's commonest isotope. Whether a mode shows in infrared absorption or Raman scattering isn't calculated. A light atom's force constants and own wavenumbers are with every other atom held, along its three principal axes, and aren't lines of a spectrum. Its quartiles are those of the wavenumbers among which its kinetic energy along that axis is shared once all atoms move. Inside the host's bands these are rough, since they rest mostly on the perfect crystal's force constants, and are no sharp lines. A small v is a vacancy.", "notes": ["A smaller cell, of 96 sites, was tried first and given up. A light atom's bond came out 1.8% off the search's."], "structure_in_r²SCAN": {"shape": "One Ga lies on a 4-fold site of Si, with 4 C at 1.98 to 2.10 Å. One B lies on a 4-fold site of Si, with 4 C at 1.68 to 1.85 Å. Those two atoms are 3.04 Å apart.", "point_group": "C1", "atoms_Å": {"B#1": "0.000 0.000 0.000", "C#2": "1.413 0.633 -0.650", "C#3": "-1.440 0.796 -0.608", "C#4": "0.005 -0.033 1.763", "C#5": "0.008 -1.739 -0.621", "Ga#6": "1.529 2.627 0.001", "Si#7": "3.041 -0.044 -0.005", "C#8": "-0.085 3.551 -0.695"}, "largest_force_left_eV/Å": 0.008}, "electrons_in_r²SCAN": {"net_spin_μB": 1, "moments_in_the_atoms'_spheres_μB": {"C#2": 0.19, "C#5": 0.09, "Ga#6": 0.06}, "least_gap_within_one_spin_at_the_k_point_eV": 0.55, "energies_of_other_net_spins_above_it_unrelaxed_with_96_sites_and_one_k_point_eV": {"3 μB": 3.14}}, "top_of_the_host's_phonon_bands_in_r²SCAN": "956 cm⁻¹, from the force constants of a perfect cell of 160 sites. Those lack the long-range field of the longest longitudinal optical waves, which may lie higher, or in a gap. Without that field a gap among the optical bands can also close, and a mode in it then isn't listed.", "local_modes": [{"r²SCAN_wavenumber_cm⁻¹": 692, "degeneracy": 1, "lies": "in the gap between the host's phonon bands, from 627 to 740 cm⁻¹", "shares_of_its_kinetic_energy": {"C#4": 0.31, "C#3": 0.14, "B#1": 0.12, "C#8": 0.06, "C#2": 0.03}, "moves_for_a_longest_of_1": {"B#1": "0.49 0.21 -0.38", "C#2": "-0.30 -0.07 0.03", "C#3": "-0.41 0.51 -0.20", "C#4": "0.20 0.07 0.98", "C#5": "-0.09 -0.21 -0.04", "Si#7": "0.05 -0.02 0.02", "C#8": "-0.41 0.17 -0.09"}, "changes_of_bonds_with_those_moves": {"B#1–C#2": -0.92, "B#1–C#3": 0.81, "B#1–C#4": 1.36, "B#1–C#5": 0.28}, "isotopes_in_r²SCAN": [{"change": "¹⁰B in place of ¹¹B at B#1", "wavenumber_cm⁻¹": 696, "shift_cm⁻¹": 4.3}, {"change": "¹³C in place of ¹²C at C#4", "wavenumber_cm⁻¹": 686, "shift_cm⁻¹": -6.5}], "by_method_with_96_sites_and_one_k_point_cm⁻¹": {"r²SCAN": 695, "HSE06": 710, "PBEsol": 689, "RPBE": 693}, "methods'_range_as_%_of_their_mean": 3.0}, {"r²SCAN_wavenumber_cm⁻¹": 672, "degeneracy": 1, "lies": "in the gap between the host's phonon bands, from 627 to 740 cm⁻¹", "shares_of_its_kinetic_energy": {"C#3": 0.41, "C#4": 0.23, "B#1": 0.14}, "moves_for_a_longest_of_1": {"B#1": "0.37 -0.20 0.44", "C#2": "-0.06 0.06 0.06", "C#3": "-0.79 0.55 -0.26", "C#4": "0.04 -0.01 -0.74", "C#5": "-0.02 -0.09 0.00"}, "changes_of_bonds_with_those_moves": {"B#1–C#2": -0.12, "B#1–C#3": 1.54, "B#1–C#4": -1.18}, "isotopes_in_r²SCAN": [{"change": "¹⁰B in place of ¹¹B at B#1", "wavenumber_cm⁻¹": 678, "shift_cm⁻¹": 5.6}], "by_method_with_96_sites_and_one_k_point_cm⁻¹": {"r²SCAN": 684, "HSE06": 715, "PBEsol": 697, "RPBE": 700}, "methods'_range_as_%_of_their_mean": 4.5}, {"r²SCAN_wavenumber_cm⁻¹": 656, "degeneracy": 1, "lies": "in the gap between the host's phonon bands, from 627 to 740 cm⁻¹", "shares_of_its_kinetic_energy": {"C#2": 0.32, "B#1": 0.16, "C#5": 0.13, "Si#7": 0.07, "C#4": 0.03, "C#3": 0.02}, "moves_for_a_longest_of_1": {"B#1": "-0.58 -0.44 0.14", "C#2": "-0.24 0.89 0.40", "C#3": "-0.11 -0.22 0.05", "C#4": "-0.19 -0.17 0.15", "C#5": "-0.04 -0.62 -0.18", "Si#7": "0.23 -0.19 0.04", "C#8": "-0.20 0.11 -0.07"}, "changes_of_bonds_with_those_moves": {"B#1–C#2": 0.68, "B#1–C#3": -0.25, "B#1–C#5": 0.28}, "isotopes_in_r²SCAN": [{"change": "¹⁰B in place of ¹¹B at B#1", "wavenumber_cm⁻¹": 660, "shift_cm⁻¹": 4.5}, {"change": "¹³C in place of ¹²C at C#2", "wavenumber_cm⁻¹": 648, "shift_cm⁻¹": -7.7}], "by_method_with_96_sites_and_one_k_point_cm⁻¹": {"r²SCAN": 656, "HSE06": 657, "PBEsol": 654, "RPBE": 656}, "methods'_range_as_%_of_their_mean": 0.6}], "light_atoms_in_r²SCAN": [{"atom": "B#1", "neighbours_Å": {"C#2": 1.679, "C#3": 1.754, "C#4": 1.763, "C#5": 1.846}, "principal_axes": [{"axis": "-0.80 -0.26 0.53", "force_constant_eV/Å²": 17.0, "own_wavenumber_cm⁻¹": 648, "quartiles_cm⁻¹": [520, 660, 750]}, {"axis": "-0.59 0.25 -0.77", "force_constant_eV/Å²": 14.9, "own_wavenumber_cm⁻¹": 606, "quartiles_cm⁻¹": [520, 610, 620]}, {"axis": "-0.07 0.93 0.36", "force_constant_eV/Å²": 9.1, "own_wavenumber_cm⁻¹": 474, "quartiles_cm⁻¹": [390, 440, 490]}]}], "bonds_by_method_with_96_sites_and_one_k_point_Å": {"B#1–C#2": {"r²SCAN": 1.684, "HSE06": 1.678, "PBEsol": 1.687, "RPBE": 1.685}}, "host_crystal": {"primitive_cell_Å": ["3.0779 0.0000 0.0000", "-1.5390 2.6655 0.0000", "0.0000 0.0000 10.0772"], "supercell_matrices": {"160 sites": [[0, 4, 0], [2, -1, -1], [-5, -2, 0]], "96 sites": [[4, 2, 0], [-2, 2, 0], [1, 2, 1]]}}, "run_times": ["r²SCAN relaxation, force constants and local modes, in VASP, in the small cell (96 atoms): 7,099 s on 16 vCPUs (AMD EPYC).", "r²SCAN relaxation, force constants and local modes, in VASP, in the main cell (160 atoms): 9,408 s on 16 vCPUs (Intel Xeon).", "r²SCAN relaxation and displacements, in VASP, in the small cell (96 atoms): 1,504 s on 16 vCPUs (Intel Xeon).", "HSE06 relaxation and displacements, in VASP, in the small cell (96 atoms): 2,788 s on 32 vCPUs (AMD EPYC).", "PBEsol relaxation and displacements, in VASP, in the small cell (96 atoms): 1,048 s on 16 vCPUs (AMD EPYC).", "RPBE relaxation and displacements, in VASP, in the small cell (96 atoms): 915 s on 16 vCPUs (AMD EPYC).", "r²SCAN single point at another spin, in VASP, in the small cell (96 atoms): 188 s on 16 vCPUs (AMD EPYC)."]}